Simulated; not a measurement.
{"material": "amorphous Si₅₄Sr₂₉Ta₁₇ oxynitride with 35% N", "family": "silicate, aluminate and oxynitride glasses", "design": {"Al": 0, "Mg": 0, "Sr": 29, "La": 0, "Y": 0, "Sc": 0, "Ta": 17, "Ti": 0, "nitrogen": 35}, "nominal_atomic_percent": {"Si": 21.36, "Sr": 11.47, "Ta": 6.73, "O": 39.28, "N": 21.15}, "method": "One small cell of this glass, which a learned potential quenched from the melt. r²SCAN in the DFT code relaxed the atoms without spin, in a cell whose volume the potential had set, and HSE06 was run on the result. A gap lies between a cell's highest filled and lowest empty levels at Γ, so tail and defect states count. The formation energy is from the elements' crystals and O₂ and N₂ molecules, with no correction. The quench is many orders of magnitude faster than any real melt's, and the glass has no hydrogen or pores, so a deposited film may be denser or lighter. This composition may crystallise, unmix or lose nitrogen when it is really melted.", "check_against_measurements": "None of these values has been checked against measurements.", "atoms_in_the_cell": {"N": 17, "O": 32, "Si": 18, "Sr": 9, "Ta": 5}, "shows_crystalline_order": false, "formation_energy_ev_per_atom": -2.305, "r2scan_gap_ev": 2.718, "hse06_gap_ev": 3.635, "relaxation": {"converged": true, "steps": 11, "energy_change_ev": -0.307, "largest_force_left_ev_per_angstrom": 0.026}, "structure_from_the_learned_potential": {"cubic_cell_side_angstrom": 10.551, "positions_angstrom": {"N": [[0.149, 2.776, 10.069], [10.402, 7.605, 5.482], [2.708, 3.369, 0.742], [8.597, 5.646, 6.04], [0.326, 0.409, 4.656], [3.613, 3.877, 6.771], [9.527, 0.514, 0.813], [1.473, 4.25, 8.619], [1.183, 5.237, 5.968], [3.585, 8.311, 9.257], [2.78, 1.769, 8.944], [8.62, 9.566, 4.659], [6.028, 0.085, 5.193], [8.178, 2.926, 5.372], [7.578, 0.801, 3.107], [1.012, 9.259, 10.434], [5.917, 1.588, 7.5]], "O": [[2.826, 1.513, 3.811], [6.912, 4.777, 3.846], [6.475, 4.031, 7.554], [2.051, 9.346, 4.463], [0.984, 10.062, 7.81], [5.064, 3.728, 9.871], [2.973, 5.674, 3.142], [1.327, 2.516, 6.507], [1.051, 7.555, 8.701], [9.225, 8.905, 8.749], [8.821, 0.911, 6.678], [5.533, 6.544, 2.483], [1.433, 0.001, 2.17], [6.336, 7.421, 8.834], [1.072, 7.422, 3.018], [3.659, 8.223, 2.414], [4.863, 1.682, 1.123], [5.304, 4.036, 1.939], [3.669, 0.314, 6.605], [9.773, 5.478, 9.93], [9.736, 2.194, 3.12], [5.601, 9.523, 7.782], [8.268, 2.601, 0.909], [9.123, 3.758, 8.119], [8.301, 1.502, 9.102], [9.745, 5.007, 3.964], [9.868, 8.917, 2.187], [6.253, 8.73, 3.381], [5.639, 8.959, 0.876], [7.607, 5.518, 1.317], [2.143, 6.859, 0.732], [4.527, 7.273, 6.832]], "Si": [[8.306, 4.551, 4.806], [6.417, 5.2, 2.297], [10.367, 4.24, 9.119], [8.701, 1.499, 2.062], [9.293, 1.886, 10.324], [0.194, 9.934, 1.239], [5.35, 0.182, 6.681], [4.929, 8.0, 8.244], [1.881, 4.079, 6.95], [7.059, 9.97, 4.055], [4.393, 3.192, 0.764], [1.889, 3.019, 9.858], [2.152, 7.839, 9.952], [2.505, 7.005, 2.394], [1.821, 0.284, 3.81], [10.229, 5.88, 5.502], [0.24, 9.021, 8.89], [5.311, 8.141, 2.192]], "Sr": [[5.265, 1.92, 3.544], [9.842, 6.382, 1.575], [7.231, 9.787, 9.816], [2.174, 7.805, 6.499], [4.627, 5.67, 5.046], [1.496, 3.585, 3.211], [3.559, 10.399, 0.432], [8.087, 8.032, 6.732], [7.34, 5.358, 9.465]], "Ta": [[4.848, 3.138, 8.02], [10.524, 8.903, 4.149], [7.866, 2.488, 7.304], [9.058, 1.08, 4.77], [2.1, 1.017, 7.356]]}}, "structure_relaxed_by_dft": {"cubic_cell_side_angstrom": 10.551, "positions_angstrom": {"N": [[0.102, 2.841, 10.085], [10.428, 7.564, 5.436], [2.69, 3.322, 0.744], [8.555, 5.702, 5.961], [0.369, 0.347, 4.738], [3.622, 3.949, 6.729], [9.545, 0.534, 0.841], [1.489, 4.264, 8.613], [1.14, 5.195, 5.925], [3.56, 8.293, 9.217], [2.625, 1.702, 8.954], [8.637, 9.574, 4.666], [6.013, 0.017, 5.198], [8.185, 2.915, 5.352], [7.586, 0.797, 3.139], [1.015, 9.227, 10.478], [5.903, 1.666, 7.426]], "O": [[2.866, 1.462, 3.808], [6.892, 4.734, 3.796], [6.502, 4.155, 7.508], [2.093, 9.286, 4.476], [0.92, 9.98, 7.806], [4.994, 3.689, 9.818], [2.972, 5.685, 3.188], [1.365, 2.493, 6.542], [1.022, 7.517, 8.764], [9.202, 8.886, 8.822], [8.803, 0.901, 6.758], [5.542, 6.547, 2.433], [1.399, 10.491, 2.235], [6.34, 7.47, 8.813], [1.084, 7.451, 2.96], [3.677, 8.22, 2.418], [4.875, 1.675, 1.114], [5.267, 4.051, 1.887], [3.649, 0.314, 6.611], [9.754, 5.498, 9.848], [9.797, 2.109, 3.181], [5.583, 9.61, 7.839], [8.299, 2.622, 1.019], [9.197, 3.76, 7.997], [8.241, 1.634, 9.177], [9.743, 4.988, 3.919], [9.815, 8.889, 2.195], [6.298, 8.695, 3.373], [5.626, 9.008, 0.889], [7.597, 5.487, 1.273], [2.196, 6.824, 0.731], [4.562, 7.362, 6.796]], "Si": [[8.286, 4.536, 4.772], [6.4, 5.185, 2.247], [10.366, 4.249, 9.066], [8.727, 1.486, 2.123], [9.276, 1.931, 10.388], [0.169, 9.907, 1.268], [5.333, 0.216, 6.679], [4.942, 8.06, 8.233], [1.892, 4.088, 6.935], [7.069, 9.955, 4.054], [4.376, 3.166, 0.736], [1.849, 3.014, 9.869], [2.163, 7.816, 9.971], [2.533, 7.003, 2.39], [1.854, 0.241, 3.855], [10.204, 5.853, 5.448], [0.222, 8.985, 8.945], [5.325, 8.152, 2.186]], "Sr": [[5.332, 1.946, 3.557], [9.844, 6.341, 1.53], [7.226, 9.872, 9.868], [2.168, 7.775, 6.578], [4.67, 5.743, 5.055], [1.48, 3.577, 3.303], [3.501, 10.431, 0.456], [8.103, 8.083, 6.708], [7.36, 5.424, 9.419]], "Ta": [[4.929, 3.27, 7.934], [0.037, 8.845, 4.117], [7.909, 2.493, 7.276], [9.109, 1.004, 4.825], [2.049, 0.946, 7.366]]}}, "run_times": ["a learned potential's quench at 7 K/ps in LAMMPS, 4 melts to a run, 4 runs (402 atoms): 3,438 to 4,545 s each on 4 vCPUs (AMD EPYC).", "a learned potential's quench of 6 small cells in LAMMPS (81 atoms): 288 s on 4 vCPUs (AMD EPYC).", "r²SCAN relaxation, 6 runs (77 to 84 atoms): 45 to 149 s each on 16 vCPUs (AMD EPYC).", "r²SCAN single point, 6 runs (77 to 84 atoms): 8 to 12 s each on 16 vCPUs (AMD EPYC, Intel Xeon).", "HSE06 single point, 6 runs (77 to 84 atoms): 14 to 27 s each on 16 vCPUs (AMD EPYC, Intel Xeon)."]}